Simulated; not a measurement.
{"formula": "ZrSnTe3", "space_group": "Pnma", "property": "orbital make-up of the electronic states", "method": {"name": "r²SCAN+rVV10, with Löwdin's projections of the states", "program": "our DFT code", "known_error": "In our tests on 61 crystals, our DFT code and VASP agreed within 0.05 eV on a centre and 1 point on a share nine times in ten, but another choice of orbitals often changes a share by 10 to 60% of itself, and typically moves a centre by 0.1 eV, or by 0.3 for an early metal's d and 0.7 for a metal's p."}, "notes": ["Our DFT code projects the states on free atoms' orbitals, made orthogonal by Löwdin's method, and our own script averages over energy, so counts and shares are approximate.", "A shell's centre is the mean energy of the middle 80% of its filled states, over all its element's atoms, and its marks are the means around their 10% and 90% points. Its count includes its share of the bonds, so a formally empty shell has one too.", "Energies are from the valence-band top, and states are counted down to −17 eV. A shell may have gaps between its marks, so its centre is a mean and needn't be a level. Weight in a distant band can pull a mark far out, and the centre too.", "The shares of the highest filled and the lowest empty state are means over any states that are degenerate with them. Those within 0.3 eV can differ, since a flatter band nearby can outweigh that state.", "The rest of the states lies in shells that aren't named, such as most elements' outer s, or in no orbital, as between the atoms. Most metals' empty p shells aren't projected on, so their neighbours' counts and shares take in part of that weight.", "These states are calculated without spin–orbit coupling, which would split Sn 5p and Te 5p, and could mix or swap the make-up of the band edges.", "The remaining notes are on the crystal's structure and ground state.", "The ground state's band edges weren't searched for again with spin–orbit coupling, so its gap with that may be too wide. The ground state's two gaps alone don't show whether spin–orbit coupling has inverted the bands.", "With spin–orbit coupling a gap in r²SCAN+rVV10 is usually too narrow, unless the bands are inverted, so it needn't be nearer the real one than the gap without."], "caution": "The crystal's structure or ground state is in some doubt; see the notes after the results.", "structure": {"cell": {"a": 10.411, "b": 4.1, "c": 15.469}, "sites": [["Zr", "4c", 0.1569, 0.25, 0.0465], ["Sn", "4c", 0.0573, 0.25, 0.6588], ["Te", "4c", 0.0151, 0.25, 0.8857], ["Te", "4c", 0.1692, 0.25, 0.4809], ["Te", "4c", 0.2647, 0.25, 0.2197]], "relaxed_in": "r²SCAN+rVV10", "starting_structure": "a guess, made by putting other elements into another crystal's structure, and relaxing or resizing it with learned potentials"}, "values": {"filled_shells": {"Zr 4d": {"electrons_per_atom": 2.8, "centre_eV": -2.73, "lower_mark_eV": null, "upper_mark_eV": -1.2}, "Sn 5s": {"electrons_per_atom": 1.8, "centre_eV": -6.04, "lower_mark_eV": -9.5, "upper_mark_eV": -1.3}, "Sn 5p": {"electrons_per_atom": 2.0, "centre_eV": null, "lower_mark_eV": null, "upper_mark_eV": -1.2}, "Te 5s": {"electrons_per_atom": 1.8, "centre_eV": -11.09, "lower_mark_eV": -11.8, "upper_mark_eV": -8.0}, "Te 5p": {"electrons_per_atom": 4.4, "centre_eV": -2.54, "lower_mark_eV": -4.6, "upper_mark_eV": -0.9}}, "shares_within_0.3_eV_of_the_valence_band_top_percent": {"Te 5p": 77, "Zr 4d": 8, "Sn 5p": 7, "Sn 5s": 6, "Te 5s": 1, "the rest": 2}, "shares_within_0.3_eV_of_the_conduction_band_bottom_percent": {"Zr 4d": 72, "Te 5p": 18, "Sn 5p": 2, "Te 5s": 2, "Sn 5s": 1, "the rest": 5}, "shares_of_the_highest_filled_state_percent": {"Te 5p": 78, "Sn 5s": 9, "Sn 5p": 8, "Zr 4d": 3, "Te 5s": 1, "the rest": 2}, "shares_of_the_lowest_empty_state_percent": {"Zr 4d": 80, "Te 5p": 12, "Te 5s": 2, "Sn 5p": 1, "the rest": 5}}, "ground_state": {"method": "r²SCAN+rVV10", "program": "our DFT code", "energy_above_hull_meV_per_atom": 22, "magnetic_order": "none"}, "notes_on_the_results": {"notes": ["Part of Sn 5p lies far down, among the s bands, which pull its lower mark down to −10.2 eV, and can pull its centre too, which comes out at −3.40 eV, so neither is given as a value.", "Part of Zr 4d lies far down, among the s bands, which pull its lower mark down to −7.5 eV, so that isn't given as a value.", "The remaining notes are on the crystal's structure and ground state.", "In r²SCAN+rVV10, a gap as narrow as this crystal's is often half the real one, or less."]}, "run_times": {"this_property": ["Our DFT code, r²SCAN+rVV10 single point with density of states (20 atoms, 63 k-points, 336-point k-mesh for the density of states): 86 s on 16 vCPUs (AMD EPYC)."]}}